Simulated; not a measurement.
{"property": "how strain changes a point defect's energies", "host": "wurtzite AlN", "formula": "AlN", "defect": "Sn on a site of Al", "symbol": "Sn_Al", "method": "Plane-wave PAW DFT, in a supercell of 160 sites with one k-point away from Γ, Gaussian smearing of 0.01 eV and no symmetry, at 0 K and without vibrations, dispersion or spin–orbit coupling. Each charge starts from its own lowest site, structure and spin, which a search of many sites, rebonded shapes and random moves had found in r²SCAN and HSE06, without strain and with an older build. HSE06 relaxed the atoms to 0.005 eV/Å without strain, and to 0.01 at each strain of the series. DD-r²SCAN and r²SCAN each moved the atoms again, without strain. Each method has its own lattice and elastic constants, and its cutoff's middle is 510 eV in HSE06, 570 eV in DD-r²SCAN and 570 eV in r²SCAN. DD-r²SCAN is a dielectric-dependent global hybrid on r²SCAN, whose 23.6% of exact exchange is the inverse of r²SCAN's optical permittivity. G₀W₀ gives only the slope of the host's gap, on r²SCAN's orbitals and lattice and among 6×6×2 k-points, and warned that its gap or screening isn't converged. Each relaxed cell was searched for lower electronic states. A strained one starts from the unstrained structure and magnetic order, so another form may come lower under strain. Dipoles come from the stress less the perfect supercell's, averaged over the defect's own symmetry. Charged formation energies have Kumagai and Oba's correction, with r²SCAN's static permittivity and its slope in the strain. Their dipoles take the band edge's own slope, in place of the program's estimated offset.", "known_error": "Against measurements, and as a share of their mean size, HSE06 missed the volumes of 12 dopants in Si, Ge, GaAs and diamond by 20% on average, the pressure shifts of 16 levels in Si, Ge, GaAs and InP by 19%, and the traceless dipoles of 6 defects in Si and diamond by 26%, with every clear sign right. Most of those levels' shifts are largely the band's own. No other host was checked, and so no oxide or nitride.", "definitions": "Strain and stress are positive in tension. The conventional cell's a lies along x and its b in the plane of x and y, and tensors are listed as xx, yy, zz, yz, xz and xy. The elastic dipole is minus the formation energy's slope in the strain, with the atoms' chemical potentials fixed. The relaxation volume is that energy's slope in the pressure, where 1 Å³ is 6.24 meV/GPa. It's the crystal's change of volume at a fixed number of sites. An atom's listed neighbours are only its nearest, and may leave out bonds that are over about a tenth longer. A charged defect's values depend on where its electrons go, and have the Fermi level tied to the valence band's top unless they name the conduction band. Where a strain splits either edge, dipoles and slopes take its mean, while the series takes the highest valence state and the lowest conduction one. Under biaxial strain the crystal is a film on the named plane with a free face, and under uniaxial stress a bar along the named direction with free sides, both by linear elasticity. The values hold only for the printed form and its copies under the host's symmetry. Any form on an unlike site or along an unlike bond (basal instead of along c, or the reverse) wasn't strained, though it can lie close in energy and have slopes of the other sign.", "notes": [], "host_crystal": {"space_group": "P6_3mc", "a_b_c_Å": {"HSE06": [3.105, 3.105, 4.968], "DD-r²SCAN": [3.094, 3.094, 4.951], "r²SCAN": [3.107, 3.107, 4.979]}, "volume_per_atom_Å3": {"HSE06": 10.37, "DD-r²SCAN": 10.26, "r²SCAN": 10.41}, "bulk_modulus_GPa": {"HSE06": 212, "DD-r²SCAN": 220, "r²SCAN": 210}, "elastic_constants_in_HSE06_GPa": {"C11": 406, "C12": 140, "C13": 110, "C33": 381, "C44": 123, "C66": 133}, "band_gap_eV": {"HSE06": 5.62, "DD-r²SCAN": 6.79, "r²SCAN": 4.91}, "gap_under_pressure_meV_per_GPa": {"HSE06": 43.7, "DD-r²SCAN": 43.8, "r²SCAN": 42.1, "G₀W₀": 47.5}, "dipole_to_add_per_unit_charge_for_the_conduction_band_in_HSE06_eV": [12.2, 12.2, 4.4, 0.0, 0.0, 0.0]}, "states": [{"charge": 1, "net_spin_μB": 0, "structure_in_HSE06": {"point_group_within_0.1_Å": "3m", "in_words": "One Sn has 4 N at 2.02 to 2.04 Å, and lies on a site of Al, which in the perfect crystal has 4 neighbours at a mean 1.89 Å.", "nearest_atoms_Å": ["Sn 0.00 0.00 0.00", "N 1.66 -0.96 -0.62", "N 0.00 1.92 -0.62", "N -1.66 -0.96 -0.62", "N 0.00 0.00 2.04"]}, "Bader_charges_and_volumes_in_HSE06": "Sn +2.08 e and 12.2 Å³; the perfect host's Al +2.48 e and 3.7 Å³; the perfect host's N -2.48 e and 17.0 Å³", "elastic_dipole_eV": {"HSE06": [6.6, 6.6, 15.7, 0.0, 0.0, 0.0], "DD-r²SCAN": [6.7, 6.7, 16.1, 0.0, 0.0, 0.0], "r²SCAN": [6.9, 6.9, 16.1, 0.0, 0.0, 0.0]}, "relaxation_volume_Å3": {"HSE06": 7.6, "DD-r²SCAN": 7.5, "r²SCAN": 7.9}, "relaxation_volume_with_the_Fermi_level_at_the_conduction_band_Å3": {"HSE06": 14.6, "DD-r²SCAN": 14.5, "r²SCAN": 14.7}, "slopes_of_the_formation_energy": {"meV_per_%_of_biaxial_strain": {"(0 0 1)": {"HSE06": -40, "DD-r²SCAN": -44, "r²SCAN": -49}}, "meV_per_%_of_strain_under_uniaxial_stress": {"[1 0 0]": {"HSE06": -14, "DD-r²SCAN": -16, "r²SCAN": -18}}}}, {"charge": -1, "net_spin_μB": 0, "structure_in_HSE06": {"point_group_within_0.1_Å": "3m", "in_words": "One Sn has 3 N at 2.15 Å, and lies on a site of Al, which in the perfect crystal has 4 neighbours at a mean 1.89 Å. One N lies between the sites, with 4 Al at 1.83 to 1.97 Å. A site of N, which in the perfect crystal has 4 neighbours at a mean 1.89 Å, is empty, with 1 Sn at 1.78 Å and 3 Al at 1.96 to 1.97 Å from its middle.", "nearest_atoms_Å": ["Sn 0.01 0.00 -1.49", "N -0.01 0.00 1.21", "Al 0.00 1.82 1.03", "Al -1.58 -0.91 1.03", "Al 1.57 -0.91 1.03", "Al 0.00 0.00 3.18", "N 1.71 -0.99 -2.34", "N 0.00 1.97 -2.34", "N -1.70 -0.98 -2.33"]}, "Bader_charges_and_volumes_in_HSE06": "Sn +1.12 e and 17.7 Å³; N -2.48 e and 15.2 Å³", "elastic_dipole_eV": {"HSE06": [19.3, 19.3, 18.0, 0.0, 0.0, 0.0], "DD-r²SCAN": [19.8, 19.8, 19.0, 0.0, 0.0, 0.0], "r²SCAN": [19.5, 19.5, 17.8, 0.0, 0.0, 0.0]}, "relaxation_volume_Å3": {"HSE06": 14.2, "DD-r²SCAN": 14.2, "r²SCAN": 14.4}, "relaxation_volume_with_the_Fermi_level_at_the_conduction_band_Å3": {"HSE06": 7.2, "DD-r²SCAN": 7.2, "r²SCAN": 7.7}, "slopes_of_the_formation_energy": {"meV_per_%_of_biaxial_strain": {"(0 0 1)": {"HSE06": -282, "DD-r²SCAN": -289, "r²SCAN": -292}}, "meV_per_%_of_strain_under_uniaxial_stress": {"[1 0 0]": {"HSE06": -100, "DD-r²SCAN": -103, "r²SCAN": -104}}}}], "levels": [{"transition": "(+1/-1)", "above_the_valence_band_eV": {"HSE06": 4.52, "DD-r²SCAN": 5.15, "r²SCAN": 3.92}, "growth_of_its_distance_from_the_valence_band_meV_per_GPa": {"HSE06": 21, "DD-r²SCAN": 21, "r²SCAN": 20}, "growth_of_its_distance_from_the_conduction_band_meV_per_GPa": {"HSE06": 23, "DD-r²SCAN": 23, "r²SCAN": 22}}], "agreement_of_the_methods": "Each of the defect's volumes and slopes has 3 methods. Of the 10 that aren't close to zero, they agree on every sign, and their range is a median 4% of the largest size. They agree on the order of the charges' volumes.", "series_in_HSE06": {"hydrostatic_pressure": {"volume_change_%": [-1.5, 0.0, 1.5], "pressure_GPa": [3.27, 0.0, -3.08], "band_gap_eV": [5.761, 5.623, 5.485], "charge_+1": {"change_in_formation_energy_meV": [154, 0, -147], "the_same_at_the_conduction_band_meV": [292, 0, -285], "mean_distance_from_Sn_to_its_4_nearest_N_Å": [2.017, 2.024, 2.031]}, "charge_-1": {"change_in_formation_energy_meV": [283, 0, -280], "mean_distance_from_Sn_to_its_3_nearest_N_Å": [2.136, 2.146, 2.157]}, "(+1/-1)_above_the_valence_band_eV": [4.584, 4.52, 4.453]}, "biaxial_strain_on_(0 0 1)": {"strain_%": [-2.0, -1.0, 0.0, 1.0, 2.0], "stress_GPa": [-10.51, -5.05, 0.0, 4.65, 8.92], "volume_change_per_unit_strain": 1.42, "band_gap_eV": [6.014, 5.84, 5.623, 5.405, 5.189], "rise_of_the_valence_top_beyond_its_mean_slope_meV": [28, -2, 0, -4, -15], "charge_+1": {"change_in_formation_energy_meV": [114, 40, 0, -43, -90], "the_same_at_the_conduction_band_meV": [506, 257, 0, -261, -524], "mean_distance_from_Sn_to_its_4_nearest_N_Å": [2.009, 2.017, 2.024, 2.033, 2.041]}, "charge_-1": {"change_in_formation_energy_meV": [519, 280, 0, -283, -570], "mean_distance_from_Sn_to_its_3_nearest_N_Å": [2.117, 2.131, 2.146, 2.164, 2.184]}, "(+1/-1)_above_the_valence_band_eV": [4.722, 4.64, 4.52, 4.399, 4.279]}, "uniaxial_stress_along_[1 0 0]": {"strain_%": [-1.0, 0.0, 1.0], "stress_GPa": [-3.53, 0.0, 3.35], "volume_change_per_unit_strain": 0.51, "band_gap_eV": [5.698, 5.623, 5.544], "charge_+1": {"change_in_formation_energy_meV": [14, 0, -16], "the_same_at_the_conduction_band_meV": [90, 0, -94], "mean_distance_from_Sn_to_its_4_nearest_N_Å": [2.022, 2.024, 2.027]}, "charge_-1": {"change_in_formation_energy_meV": [96, 0, -102], "mean_distance_from_Sn_to_its_3_nearest_N_Å": [2.141, 2.146, 2.152]}, "(+1/-1)_above_the_valence_band_eV": [4.56, 4.52, 4.476]}}, "run_times": ["HSE06 relaxation and search for lower states of the perfect supercell, in the DFT code (160 atoms): 27 s on one H200.", "HSE06 relaxation and search for lower states, in the DFT code (160 atoms): 24 s on one H100.", "HSE06 relaxations and searches for lower states under strain of the perfect supercell, in the DFT code, 3 runs (160 atoms): 37 to 61 s each on one H200.", "HSE06 relaxations and searches for lower states under strain, in the DFT code (160 atoms): 134 s on one H200.", "HSE06 relaxation and search for lower states, in the DFT code (160 atoms): 23 s on one H200.", "HSE06 relaxations and searches for lower states under strain, in the DFT code (160 atoms): 167 s on one H100.", "DD-r²SCAN relaxation and search for lower states of the perfect supercell, in the DFT code (160 atoms): 27 s on one H200.", "DD-r²SCAN relaxation and search for lower states, in the DFT code (160 atoms): 44 s on one H100.", "DD-r²SCAN relaxation and search for lower states, in the DFT code (160 atoms): 41 s on one H200.", "r²SCAN relaxation and search for lower states of the perfect supercell, in the DFT code (160 atoms): 79 s on 8 vCPUs (AMD EPYC).", "r²SCAN relaxation and search for lower states, in the DFT code, 2 runs (160 atoms): 100 to 116 s each on 8 vCPUs (AMD EPYC)."]}